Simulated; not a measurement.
{"film": "amorphous Ga₂O₃", "defect": "one Cl in place of an O", "series": "Cl atoms in place of O in amorphous Ga₂O₃, from site to site", "method": "Plane-wave PAW DFT in our DFT code, at the one k-point (¼, ¼, ¼) and at the film's own fixed lattice. r²SCAN found the structures, with the middle of a smooth cutoff at 330 eV in the searches and then at 540 eV. HSE06, DD-PBE0 and HISS are single points at those structures, at 510 eV. DD-PBE0 has 1/ε∞ = 0.307 of exact exchange, by the film's calculated ε∞, and HISS is a double range-separated hybrid. An even number of electrons was relaxed without spin, and then tested for a lower magnetic state in r²SCAN, but not in the hybrids. \"HSE06, relaxed\" is no single point, but has each structure converged again in HSE06. At each charge DFT relaxed starting structures about the site. Where a first round of those gave a form of the wanted sort, with an even number of electrons, a learned potential proposed more. The lowest form of that sort was taken, which needn't be the lowest in the cell. Where hops were searched, it then settled, step by step, into any lower minimum that it reaches with its charge kept, either over less than 0.2 eV or, if that minimum is no hop away, by a way no higher than its lowest hop. The film wasn't annealed about it. At +1 it's the ion Cl⁻ at the chosen O's site, or within 2.5 Å of it. At −1, r²SCAN searched for a form that traps two further electrons on metals, of which one lies within 4.2 Å of that site or of the ion. Where there is none, or the level (+1/−1) lies over the conduction edge, it's a shallow donor as far as this search shows, and any such trap is at most metastable. Its starts had the ion at or beside its site, so that form and level are for an ion that has had no time to diffuse away. Parting into a neutral vacancy and a distant ion is often lower, and is estimated apart, where both were calculated. That adds the vacancy's formation energy to that of the added ion that is its cell's lowest in r²SCAN, with no interaction or barrier. Charge 0 wasn't searched, since all three traps of one electron that we tested gave it to the band in a larger cell. A hop moves the defect by over 1.5 Å, or changes which anions are bonded to each other. It keeps its charge all the way, and in r²SCAN has a barrier back of at least 0.15 eV. Ways on which the charge leaves for a band weren't aimed at, and don't count. A move of under 2.5 Å counts only if the ion both loses a metal and gains one. Changing places with an O was hardly searched. A hop may only cross the void that it's in, and leaving that can take several times as much, so the lowest doesn't show how mobile it is. Its hops were aimed at places between the film's atoms. Most leave its own site vacant, though an O may move in. Those by way of a second vacancy, which may be far lower, weren't searched. A hop's barrier is r²SCAN's highest saddle over the start, with no zero-point energy or correction for images. Where it has several, those within 0.1 eV of that one were tested too, and some lower ones, as where its prefactor is large. Its rate adds the waiting time over any of them that lengthens the wait by a quarter or more in some method. An untested one may still be the slowest. A rate is along that one way, and counts no time in any minimum but the start. A hop's end may fall further. A single hop may be undone, so these aren't the activation energies of diffusion. Climbing-image nudged elastic bands (NEBs) ran towards the likeliest neighbouring minima. A saddle was sought at each hump, and any that converged was relaxed down both sides, until saddles, or NEBs with no hump, joined the two ends, or a few rounds had run. The lowest hops found are given, with each sort of end in turn. Rates are from harmonic transition-state theory with quantum modes and no thermal expansion, times Skodje and Truhlar's tunnelling factor for a parabolic barrier. A prefactor is one saddle's rate divided by exp(−barrier/kT), so it includes the zero-point energy, which the barrier leaves out. Every method's rate has r²SCAN's prefactor, in which any other mode within 15 cm⁻¹ of zero counts as 15. The modes are the whole cell's, at the lower cutoff. Structures and charges are r²SCAN's. A way that was still unjoined after a few rounds of NEBs was dropped, unless those put it under every joined hop, in which case more were run. In, Ga and Zn count as bonded to O, F or N within 2.65, 2.35 and 2.5 Å, and to Cl within 0.35 more. Two anions are bonded within 2.1 Å, or 2.3 with Cl. A metal's count of O leaves out an added O₂. Its bond to O is broken or made if it passes that length by 0.15 Å on both sides.", "film's_making": "The film is modelled by 8 cubic, periodic and stoichiometric cells of 180 atoms, with no surface and no hydrogen of their own. A learned potential cooled each from a melt, at 10 K/ps from 1,900 to 700 K, at no pressure. r²SCAN relaxed the cells to zero pressure, though a cube keeps a shear stress of about 1 GPa, and aged them: it put a vacancy (neutral, and +2) or a proton at each O, or a hydride beside each metal atom, relaxed, undid that and relaxed again, and kept any form that was over 0.04 eV lower with no O–O or metal–metal bond. A wider search can still find lower ones. A sputtered or ALD film isn't made so, and its structure may differ.", "known_errors": "At 14 sites of seven such defects in two compositions, r²SCAN's search was repeated with about twice the starts and paths. Two, of F and Cl in an O's place, found lower starts and hadn't ended. Of the others' 14 lowest barriers, eight stayed within 0.05 eV, and six fell, by 3 to 23%, so a lower hop is often missed. Converged again in cells four times as large, in r²SCAN at the lower cutoff, 13 barriers moved by 0.06 eV (root mean square; 4% of their mean), and one of them by about 20%. Another, which moves 26 atoms, didn't converge there. At the same structures, 94 r²SCAN barriers, none of them O₂'s, differed in VASP by 0.05 eV (root mean square; 4% of their mean), and the oxide ion's by 9%. Against the RPA at the same structures, 131 barriers of F, Cl, N₂ and the oxide ion differed by 8% in r²SCAN, 4% in HSE06, 5% in DD-PBE0 and 14% in HISS (root mean squares, over their mean of 1.3 eV). These defects' prefactors weren't tested, and nor was the harmonic approximation.", "lab_check": "We know of no measured barrier or rate that is surely this defect's, so these values are unchecked.", "cell": {"atoms": "Ga72 O108", "side_Å": 12.91, "film's_density_g/cm³": 5.26}, "site": "cell 6, site 126 (Ga3), an O that was chosen at random, apart from its cell's others", "charges": [{"charge": "+1", "start": {"it_is": "a chloride ion", "its_anions": [{"atom": "Cl", "its_metals_(and_how_many_O_each_has)": "Ga at 2.19 Å (3 O), Ga at 2.51 Å (4 O), Ga at 2.63 Å (4 O)", "Bader_charge_e": -0.61}]}, "search": "36 relaxations at neighbouring places, 13 NEBs and 6 saddles, some of which may be the same", "hops": [{"hop": "Cl moves to another place", "its_move_Å": 3.1, "its_metals": {"kept": "none", "lost": "Ga3", "gained": "Ga"}, "from_its_site_at_the_start_and_the_end_Å": [0.4, 3.5], "an_O_ends_within_1_Å_of_where_it_was": false, "saddles_on_the_way": 3, "film's_change": {"furthest_move": "Cl by 3.10 Å", "move_over_0.5_Å": "1 Cl and 8 O", "bonds_broken": "2 Ga–O", "bonds_made": "4 Ga–O"}, "saddle": {"its_unstable_mode_moves_most": "Cl", "its_anions": [{"atom": "Cl", "its_metals_(and_how_many_O_each_has)": "Ga at 2.57 Å (4 O)", "Bader_charge_e": -0.7}], "atoms_within_3.5_Å_of_the_moving_Cl_xyz": "Cl 0.00 0.00 0.00; Ga -2.48 0.51 -0.44; Ga 0.28 -2.73 -0.06; O -2.52 0.22 1.39; O 1.90 -2.09 -0.65; O 2.73 1.21 -0.34; O 1.36 1.47 2.28; O -0.04 -1.02 -2.86; O -1.45 -2.58 0.71; Ga 1.77 -1.11 -2.22; O -2.57 -1.11 -1.26; O -1.89 1.50 -1.96; Ga 2.80 0.79 1.40; O -1.30 2.71 1.37; Ga -2.33 -1.51 1.95; Ga -1.17 0.37 -3.24; Ga 0.47 3.00 1.69", "imaginary_wavenumber_cm⁻¹": 91}, "end": {"it_is": "a chloride ion", "its_anions": [{"atom": "Cl", "its_metals_(and_how_many_O_each_has)": "Ga at 2.39 Å (4 O)", "Bader_charge_e": -0.68}]}, "end_over_the_start_eV": {"r²SCAN": 1.07, "HSE06": 1.18, "DD-PBE0": 1.29, "HISS": 1.54, "HSE06, relaxed": 1.18}, "barrier_eV": {"r²SCAN": 1.46, "HSE06": 1.55, "DD-PBE0": 1.64, "HISS": 1.86, "HSE06, relaxed": 1.55}, "barrier's_range_across_methods": {"eV": 0.4, "percent_of_their_mean": 25}, "zero-point_change_eV": -0.09, "rates": {"100 °C": {"prefactor_THz": 160.0, "log10_of_the_rate_per_second": {"r²SCAN": -5.5, "HSE06": -6.8, "DD-PBE0": -8.0, "HISS": -11.0, "HSE06, relaxed": -6.8}, "range_in_decades": 5.5}, "250 °C": {"prefactor_THz": 110.0, "log10_of_the_rate_per_second": {"r²SCAN": 0.0, "HSE06": -0.9, "DD-PBE0": -1.8, "HISS": -3.9, "HSE06, relaxed": -0.9}, "range_in_decades": 3.9}, "400 °C": {"prefactor_THz": 90.0, "log10_of_the_rate_per_second": {"r²SCAN": 3.0, "HSE06": 2.3, "DD-PBE0": 1.7, "HISS": 0.0, "HSE06, relaxed": 2.3}, "range_in_decades": 3.0}}}], "notes": ["While its hops were searched, it settled 0.10 eV under the first search's lowest form, in r²SCAN, and they start from there.", "r²SCAN's search also met a minimum 0.24 eV under the start, with the defect 3.2 Å away and 8 of the atoms moved by over 0.5 Å."]}], "note_on_the_runs": "A run of rough relaxations has up to four, with the time of all and the steps of the longest.", "run_times": ["rough r²SCAN relaxations of a search, in our DFT code, 10 runs (180 atoms): 367 to 3,577 s each on 4 vCPUs (AMD EPYC, Intel Xeon).", "rough r²SCAN bands, with their saddles and descents, in our DFT code, 13 runs (180 atoms): 224 to 1,877 s each on 4 vCPUs (AMD EPYC, Intel Xeon).", "r²SCAN saddle search and single point, in our DFT code (180 atoms): 355 s on 8 vCPUs (AMD EPYC).", "single points in HSE06, DD-PBE0, HISS, with the search for lower states, in our DFT code, 2 runs (180 atoms): 709 to 1,092 s each on 16 vCPUs (AMD EPYC, Intel Xeon).", "HSE06 saddle search and single point, in our DFT code (180 atoms): 774 s on 16 vCPUs (AMD EPYC).", "r²SCAN relaxation and single point, in our DFT code (180 atoms): 343 s on 8 vCPUs (Intel Xeon).", "HSE06 relaxation and single point, in our DFT code (180 atoms): 395 s on 16 vCPUs (AMD EPYC).", "the whole cell's rough r²SCAN force constants, by finite differences, in our DFT code (180 atoms): 12,129 s on 4 vCPUs (AMD EPYC).", "the whole cell's rough r²SCAN force constants, by finite differences, in our DFT code (180 atoms): 203 s on one H100."]}